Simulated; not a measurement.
{"reaction": "NbCl5 + PH3 → Nb(PH2)Cl4 + HCl", "what": "Protolysis in the gas: the PH2 of PH3 takes the place of Cl on Nb, and that leaves with its H.", "about": "One reaction of two uncharged molecules in the gas. The first is a precursor for atomic layer or chemical vapour deposition, a fragment of one or the product of its earlier exchanges, and the other a co-reactant, etchant, by-product or radical that it may meet. Such reactions run where doses overlap, and are only analogues of those on a surface. The reaction was listed by rule, so the same pair may react faster in another way, and its molecules may never have been made. Each is taken as a monomer, though some, such as BH3 and many of Al's, dimerise. Formulas show which atoms are joined, and no multiple bonds.", "method": {"program": "PySCF 2.15.1, in Gaussian basis sets with density fitting. Elements beyond Kr have scalar-relativistic core potentials, and lighter ones no relativity.", "search": "The learned potential OrbMol-v2 searched each molecule's shapes, conformers and spins. It sought the path from random guesses with the bonds half made, and by drawing the free molecules together, and followed each saddle down on both sides. Isomers of one complex are taken to interconvert freely.", "structures": "The lowest few forms of each molecule and the lowest path's saddles were relaxed in ωB97X-D3(BJ), in def2-TZVP with def2-SVP on C and H. So were that path's intermediates, and the reactants' complex and the deepest one where the potential binds them by over 34 kJ/mol, in one whole spin. That functional also gave the harmonic vibrations (by finite differences), the dipoles, the Mayer bond orders and the Hirshfeld charges, whose free atoms are spherical, spin-restricted Hartree–Fock ones.", "energies": "Single points on those structures in def2-TZVPD, with no counterpoise correction. ωB97M-V is the main method, and each molecule has the spin that is lowest in it. Open shells are unrestricted, and so is a singlet saddle, pair's complex or molecule with a partly filled d shell, where ωB97X-D3(BJ) finds that lower. Those states were tested for stability only in that functional, from which the others start. The d⁰ molecules of Cr, Ru and Os were tested too, unless a doubt says otherwise, but are taken as open shells only where all four functionals prefer that by 8 kJ/mol or more, since exact exchange favours it. Other singlet molecules are restricted and untested. r²SCAN has no exact exchange, and usually puts barriers too low. Spin–orbit coupling is left out, but for the levels of free O, OH and halogen atoms, which are from separate first-order PBE0 runs in our DFT code.", "CCSD(T)": "On restricted Hartree–Fock orbitals with a frozen core, in def2-TZVPP, plus MP2's change on going to def2-QZVPP. It isn't extrapolated to a complete basis. Transition metals' outer s and p shells, and the d shells of Ga to Br and In to I, are correlated in these valence bases with no counterpoise correction, which overbinds their saddles and complexes (by up to 26 kJ/mol, or 39%, in a few tests in MP2).", "thermal_terms": "Ideal gases at 1 bar, of rigid rotors with unscaled harmonic vibrations, each in one conformer. The entropy of modes under about 100 cm⁻¹ is damped by Grimme's formula. All the methods share these terms.", "rates": "Transition-state theory from the free reactants over each saddle, with Eckart's tunnelling. That is in series with their meeting, as hard spheres 5 Å across, and with the products' parting, by detailed balance with such a meeting (or for a single product, with its falling apart at kT/h). They're forward rates, in the limit of high pressure, with any complex in a steady state. An error of 10 kJ/mol changes one eightfold at 300 °C. The shared entropies' error can be tenfold too, and isn't in the spread."}, "known_errors": ["Against measurements on small molecules, ωB97M-V missed three of our five marks. Its reaction enthalpies are off by 7 kJ/mol on average (8%) in 27 cases with no transition metal, which passed, and by 20 (24%) in 14 with one, which missed. Its 16 rates of abstraction are off threefold on average, which passed. Its 12 other rates are off twentyfold, and their changes between like cases by 106%, which missed. The worst are its only two of transition metals: Ti(NMe2)4 with NH3 is ten million times too slow, for no known reason, and Fe(CO)4 with H2, which changes spin, 20,000 times too fast. Its 20 activation energies are off by 7 kJ/mol (42%), which missed. In that order CCSD(T), which lacks that Ti case, is off by 6%, 16%, elevenfold, eightfold and 21%. Four more cases have no calculated rate. Nearly all the rates are of silanes and germanes, and none is of Mo, W, Ru, Rh or Ir, nor of an exchange between centres, a silylation, an addition to an oxo or a transfer of O.", "In 47 random cases with a rate, most of them small, a separate search from other random starts gave one over ten times higher in 1 (2%), by 300,000 times, and over ten times lower in 2.", "DFT refines only the potential's lowest saddle for a stage, unless that fails. "], "molecules": {"NbCl5": {"spin": "singlet", "reacting_bonds": ["Nb–Cl 2.30 Å, order 1.13"], "charges_e": ["Nb +0.74"], "dipole_D": 0.02, "symmetry_number": 6}, "PH3": {"spin": "singlet", "reacting_bonds": ["H–P 1.42 Å, order 0.98"], "dipole_D": 0.72, "symmetry_number": 3}, "Nb(PH2)Cl4": {"spin": "singlet", "reacting_bonds": ["Nb–P 2.46 Å, order 1.17"], "charges_e": ["Nb +0.66"], "dipole_D": 0.96, "symmetry_number": 1}, "HCl": {"spin": "singlet", "reacting_bonds": ["H–Cl 1.28 Å, order 0.99"], "dipole_D": 1.26, "symmetry_number": 1}}, "reaction_enthalpy_at_298_K_kJ_mol": {"ωB97M-V": 63.2, "PW6B95-D3(BJ)": 63.3, "PBE0-D3(BJ)": 59.0, "r²SCAN-D4": 70.8, "CCSD(T)": 59.8, "range": "11.8 kJ/mol, 19% of their mean size", "signs": "agree"}, "of_which_zero_point_kJ_mol": -0.7, "reaction_entropy_at_298_K_J_mol_K": 4.6, "ωB97M-V_reaction_free_energy_at_1_bar_kJ_mol": {"100 °C": 61.4, "200 °C": 60.5, "300 °C": 59.4, "400 °C": 58.1}, "paths": [{"whole_spin": "singlet", "tries": 192, "path": "The lowest found. A lower one may exist.", "stages": [{"saddle_between": "the reactants' complex and the products' complex, by descents in DFT", "imaginary_mode_cm-1": "764i", "enthalpy_over_the_free_reactants_at_298_K_kJ_mol": {"ωB97M-V": 83.8, "PW6B95-D3(BJ)": 78.4, "PBE0-D3(BJ)": 65.0, "r²SCAN-D4": 74.0, "CCSD(T)": 83.2, "range": "18.8 kJ/mol, 24% of their mean size", "signs": "agree"}, "of_which_zero_point_kJ_mol": -1.5, "entropy_at_298_K_J_mol_K": -148.3, "parting": ["Nb–Cl 2.72 Å, order 0.52", "H–P 1.77 Å, order 0.37"], "forming": ["Nb–P 2.57 Å, order 0.89", "H–Cl 1.48 Å, order 0.56"], "charge_on_the_first_reactants_atoms_e": -0.06, "structure_Å": "Nb 0.00 0.00 0.00; Cl 1.63 -1.53 0.15; Cl 1.30 1.58 -1.05; Cl -1.72 -1.51 0.24; Cl -2.01 1.77 -0.47; Cl -0.17 1.01 2.03; P -0.83 -0.20 -2.42; H 0.24 -0.02 -3.32; H -1.22 -1.52 -2.69; H -1.86 1.08 -1.77"}], "lowest_complexes_found": [{"what": "the reactants' complex", "enthalpy_over_the_free_reactants_at_298_K_kJ_mol": {"ωB97M-V": -54.9, "PW6B95-D3(BJ)": -58.2, "PBE0-D3(BJ)": -62.6, "r²SCAN-D4": -52.7, "range": "9.9 kJ/mol, 17% of their mean size", "signs": "agree"}, "entropy_at_298_K_J_mol_K": -145.2, "parting": ["Nb–Cl 2.32 Å, order 1.10", "H–P 1.41 Å, order 0.95"], "forming": ["Nb–P 2.65 Å, order 0.61", "H–Cl 3.19 Å, order 0.00"], "charge_on_the_first_reactants_atoms_e": -0.23}]}], "rates": {"°C": [100, 200, 300, 400], "log10_rate_constant_cm3_per_molecule_and_s": {"ωB97M-V": [-25.7, -23.1, -21.3, -20.0], "PW6B95-D3(BJ)": [-25.0, -22.5, -20.8, -19.6], "PBE0-D3(BJ)": [-23.1, -21.0, -19.6, -18.6], "r²SCAN-D4": [-24.4, -22.0, -20.4, -19.3], "CCSD(T)": [-25.6, -23.0, -21.3, -20.0], "range": [2.6, 2.1, 1.7, 1.4]}, "ωB97M-V_log10_chance_per_collision": [-16.3, -13.7, -12.0, -10.8], "ωB97M-V_limited_at_300_°C_by": "a saddle", "ωB97M-V_tunnelling_factor_at_the_highest_saddle": [1.5, 1.3, 1.2, 1.1]}, "run_times": ["search over shapes, conformers and spins, with the learned potential OrbMol-v2, 4 runs (2 to 8 atoms): 10 to 27 s each on 4 vCPUs (AMD EPYC, Intel Xeon).", "ωB97X-D3(BJ) relaxations and vibrations, and single points in four functionals, in PySCF, 2 runs (6 to 8 atoms): 462 to 571 s each on 8 vCPUs (AMD EPYC, Intel Xeon).", "ωB97X-D3(BJ) relaxations and vibrations, and single points in four functionals, in PySCF, 2 runs (2 to 4 atoms): 8 to 21 s each on 4 vCPUs (AMD EPYC).", "search for a reaction's path, with the learned potential OrbMol-v2, 2 runs (10 atoms): 180 to 226 s each on 16 vCPUs (AMD EPYC, Intel Xeon).", "ωB97X-D3(BJ) saddle search and vibrations, and single points in four functionals, in PySCF (10 atoms): 2,330 s on 8 vCPUs (Intel Xeon).", "ωB97X-D3(BJ) relaxation of a complex, its vibrations, and single points in four functionals, in PySCF (10 atoms): 859 s on 8 vCPUs (AMD EPYC).", "CCSD(T) in a triple-zeta basis, and MP2 in that and a quadruple-zeta one, in PySCF, 3 runs (6 to 10 atoms): 583 to 2,921 s each on 16 vCPUs (AMD EPYC).", "CCSD(T) in a triple-zeta basis, and MP2 in that and a quadruple-zeta one, in PySCF, 2 runs (2 to 4 atoms): 4 to 7 s each on 4 vCPUs (AMD EPYC)."]}